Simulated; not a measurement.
{"formula": "SrCu2In5", "space_group": "Immm", "property": "Bader charges", "method": {"name": "r²SCAN, with Bader's analysis of the density", "program": "our DFT code", "known_error": "In our tests on over 100 crystals, our DFT code's and VASP's mean charges of an element differed by 0.01 e in the median, and by about 0.3 e at most, in perchlorates, where our DFT code's match a calculation with all the electrons."}, "notes": ["A Bader charge is not an oxidation state: in a salt it's usually smaller, and in an alloy it also counts how the atoms share the space.", "Our own script averages the atoms' charges, and gives any maximum of the density on a bond between two like atoms of a non-metal or metalloid to those atoms.", "Electrons between the atoms, as in an electride, count as an atom's unless the density has a maximum there."], "values": {"mean_charges_e": {"Sr": 1.4, "Cu": -0.49, "In": -0.08}, "mean_basin_volumes_Å3": {"Sr": 21.4, "Cu": 18.4, "In": 25.0}}, "structure": {"cell": {"a": 4.387, "b": 7.784, "c": 10.741}, "sites": [["Sr", "2a", 0, 0, 0], ["Cu", "4j", 0.5, 0, 0.2568], ["In", "2d", 0.5, 0, 0.5], ["In", "8l", 0, 0.1961, 0.347]], "relaxed_in": "r²SCAN", "starting_structure": "a guess, made by putting other elements into a known structure and scaling its cell"}, "ground_state": {"method": "r²SCAN", "program": "our DFT code", "energy_above_hull_meV_per_atom": 22, "magnetic_order": "none"}, "run_times": {"this_property": ["Our DFT code, r²SCAN single point with Bader charges (8 atoms, 540 k-points): 41 s on 4 vCPUs (Intel Xeon)."]}}